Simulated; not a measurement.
{"material": "Pm-3m YPt₃(100) on P-42m AgIn₅Se₈(001)", "family": "metals on semiconductors and insulators", "design": {"substrate": "AgIn5Se8", "film": "YPt3", "fit": 1}, "method": "One abrupt interface between two stoichiometric slabs in vacuum, at 0 K, with the film strained to the substrate. Indices are on the axes of each space group's standard setting. Each crystal was relaxed beforehand in r²SCAN+rVV10 in VASP. The learned potential PET-MAD ranked its faces and endings, and with D3 chose the arrangement, and but for magnetic metals and some other magnets set the film's thinning and inner displacements and each slab's far face, which DFT holds as they are. r²SCAN+rVV10 in our DFT code (PAW, 480 eV, dipole correction) relaxed up to 6 Å on each side of the interface, and the same atoms of each slab alone, for up to three pairs of endings. The values are those of the pair with the highest work of separation less the cost of its two cuts, which is the potential's less what the bare slabs gain in DFT. Band edges are those of the unstrained bulk crystals in HSE06, plus any spin–orbit shift from r²SCAN in VASP, lined up by the atoms' potentials in each slab's middle, and followed to the interface along any field there.", "check_against_measurements": {"summary": "The barriers were compared with published measurements on 249 pairs, whatever face was measured and with a pair's two barriers related by its measured gap, and were 0.45 eV off for electrons and 0.53 for holes (root mean square), with the largest misses on wide gaps. Their differences between two substrates under one metal beat predicting none, though for electrons only narrowly without the gaps of over 5 eV, but those between two metals on one substrate didn't: they were 0.44 eV off against 0.38, though 70% of those measured at 0.2 eV or more had the right sign. The works were compared with those of 62 pairs, mostly from liquid drops on ceramics or glass and then raised by 28% (the median by which the solid metals' calculated surface energies exceed their liquids' measured surface tensions), and were 0.76 J/m² too high on average, most of all on nitrides, SiC and diamond, and their differences were worse than predicting none (1.04 against 0.54 J/m²). The dipole is unchecked. Where two metals' barriers were calculated to differ by 0.65 eV or more, the measured difference was typically a third of that, so a ranking of metals is the calculation's, and may not hold in real contacts. The 25 electron barriers that were calculated at 0.6 eV or less, with 1.5 eV or more for holes, were 0.5 eV too low on average. About a fifth of the library was added after this comparison: most of its magnets, ordered alloys and semimetals, every crystal of over 24 atoms, and those with Pr, Nd or a noble gas. Eleven electron barriers with those metals, seven of them Cr's, were then 0.77 eV off, or 0.43 without Cr on BN, which was 2.2 eV too low. Three more were stopped unfinished.", "properties": {"electron barrier": {"bar": "missed, with an error in a change of substrate of 0.63 eV, against a bar of 0.40 and 1.31 for predicting no change", "least_change_taken_as_resolved": "0.65 eV"}, "hole barrier": {"bar": "missed, with an error in a change of substrate of 0.80 eV, against a bar of 0.40 and 1.71 for predicting no change", "least_change_taken_as_resolved": "0.8 eV"}}, "failed": {"a barrier's change between two metals on one substrate": "an error of 0.44 eV, against a bar of 0.40 and 0.38 for predicting no change", "work of separation": "an error in a change of 1.04 J/m², against a bar of 0.45 and 0.54 for predicting no change"}}, "known_limit": "Against measurements of liquid metals on crystals with a gap, this method's works of separation did worse than predicting no change. They are those of ideal, clean faces, and can be many times the measured ones, above all on diamond, SiC and nitrides.", "warnings": ["Nothing tests how far the two crystals would react in time, or whether this interface could be grown. Other faces, endings or oxygen contents can give very different values."], "caution": "Some of these results are doubtful; see the notes after them.", "substrate": {"formula": "AgIn5Se8", "space_group": "P-42m", "lattice_lengths_A": [5.809, 5.809, 11.733], "face": "(001)", "cells_in_the_ending": 2, "outer_planes_before_relaxing": "Ag, Se₄ at 1.4 Å, In₄ at 2.9 Å", "on_the_relaxed_bare_face": "each element's outermost atom lies at a depth of 0.0 Å for Ag, 0.1 Å for Se and 1.7 Å for In", "hse06_gap_eV": 1.18, "r2scan_rvv10_gap_without_spin_orbit_coupling_eV": 0.64, "spin_orbit_coupling_included": true, "bare_ionisation_energy_eV": 6.03, "bare_electron_affinity_eV": 4.85}, "film": {"formula": "YPt3", "space_group": "Pm-3m", "lattice_lengths_A": [4.088, 4.088, 4.088], "face": "(100)", "cells_in_the_ending": 1, "outer_planes_before_relaxing": "YPt, Pt₂ at 2.0 Å", "on_the_relaxed_bare_face": "each element's outermost atom lies at a depth of 0.0 Å for Y and 0.2 Å for Pt", "note": "The lattice lengths are the unstrained crystal's, and the bare levels the strained film's.", "bare_work_function_eV": 3.98}, "fit": "4 cells of YPt₃(100) on 2 of AgIn₅Se₈(001), with [011] along [010], in 67.5 Å² and 104 atoms; the film is strained by +0.5% and +0.5% in the plane and −0.4% along its normal", "values": {"electron_barrier_eV": 0.64, "hole_barrier_eV": 0.55, "work_of_separation_J_per_m2": 1.65, "shortest_distance_across_A": 2.41, "interface_dipole_eV": -1.5}, "standard_errors": {"work_of_separation_J_per_m2": 0.05, "electron_barrier_eV": 0.09, "hole_barrier_eV": 0.09, "interface_dipole_eV": 0.77}, "definitions": {"electron_barrier_eV": "The substrate's conduction edge less the Fermi level.", "hole_barrier_eV": "The Fermi level less the substrate's valence edge.", "work_of_separation_J_per_m2": "The energy to part the interface into two relaxed slabs, with the film still strained.", "shortest_distance_across_A": "The shortest distance between an atom of the substrate and one of the film.", "interface_dipole_eV": "How far joining raises the film's levels against the substrate's, from where a common vacuum level puts them.", "standard_errors": "Rough allowances for tied endings, a field in a slab, charge in r²SCAN's bands or a semimetal's gap on the k-mesh. They aren't statistical, and leave out the method's own error."}, "search": ["the learned potential PET-MAD, with D3's dispersion, relaxed 32 placings of 2 pairs of endings, and has a work of separation of 1.63 J/m² for this one", "AgIn₅Se₈(001) is made neutral by a partly filled outer plane, and ends, before relaxing and in 2 cells of its face, in Ag, Se₄ at 1.4 Å, In₄ at 2.9 Å", "YPt₃ ends, before relaxing and in one cell of its face, in YPt, Pt₂ at 2.0 Å"], "other_endings": ["in the same DFT with YPt₃ ending in Pt₂, YPt at 2.0 Å, which ranks 0.11 J/m² behind: electron barrier 0.45 eV, hole barrier 0.73 eV, dipole +0.04 eV and work of separation 1.54 J/m², with a bare work function of 5.34 eV for YPt₃ and Pt–Se nearest across (its joined cell's furthest atom, of Se, moved 2.00 Å; less sure, for a rearranged joined cell and the start of a reaction or of mixing)", "another pair of endings ties with the first, in this ranking or in the potential's alone, so its values could have come first"], "bonding": "shortest distance across 2.41 Å (Pt–Se, the film's atom first); contacts within 1.17 times their covalent radii and 0.7 Å of both atoms' shortest: Pt–Se 5.9 per nm² at 2.41–2.50 Å, Pt–Ag 3.0 per nm² at 2.76–2.93 Å, Y–Se 4.4 per nm² at 2.89–3.02 Å, Y–Ag 3.0 per nm² at 2.91–2.98 Å, Y–In 4.4 per nm² at 3.58–3.67 Å", "structure": {"cell_A": [[0.0, 5.809, 0.0], [-11.618, 0.0, 0.0], [0.0, 0.0, 48.0]], "symbols": "Ag Se Se Se Se In In In In Se Se Se Se In In Se Se Se Se In In In In Se Se Se Se Ag Ag Se Se Se Se In In In In Se Se Se Se In In Se Se Se Se In In In In Se Se Se Se Ag Pt Pt Y Pt Pt Pt Y Pt Pt Pt Y Pt Pt Pt Y Pt Pt Pt Y Pt Pt Pt Y Pt Pt Pt Y Pt Pt Pt Y Pt Pt Pt Y Pt Pt Pt Y Pt Pt Pt Y Pt Pt Pt Y Pt", "substrate_atoms": 56, "positions_from_the_learned_potential_A": [[-0.0, 0.0, 7.36], [-1.73, 1.73, 7.56], [-4.37, 4.37, 7.49], [-7.25, 1.46, 7.5], [-9.89, 4.08, 7.56], [-11.62, 2.91, 9.1], [-3.01, 5.8, 9.05], [-5.81, 2.91, 9.0], [-8.6, 0.02, 9.06], [-1.34, 4.53, 10.73], [-4.52, 1.35, 10.75], [-7.1, 4.46, 10.76], [-10.28, 1.29, 10.73], [-2.9, 2.9, 12.07], [-8.71, 2.9, 12.07], [-1.31, 1.31, 13.37], [-4.5, 4.5, 13.37], [-7.11, 1.31, 13.37], [-10.31, 4.5, 13.37], [-2.9, 0.0, 15.05], [0.0, 2.9, 15.05], [-8.71, 0.0, 15.05], [-5.81, 2.9, 15.05], [-1.6, 4.21, 16.57], [-4.21, 1.6, 16.57], [-7.41, 4.21, 16.57], [-10.02, 1.6, 16.57], [0.0, 0.0, 17.93], [-5.81, 0.0, 17.93], [-1.6, 1.6, 19.3], [-4.21, 4.21, 19.3], [-7.41, 1.6, 19.3], [-10.02, 4.21, 19.3], [0.0, 2.9, 20.81], [-2.9, 0.0, 20.81], [-5.81, 2.9, 20.81], [-8.71, 0.0, 20.81], [-1.31, 4.5, 22.49], [-4.5, 1.31, 22.49], [-7.11, 4.5, 22.49], [-10.31, 1.31, 22.49], [-2.9, 2.9, 23.8], [-8.71, 2.9, 23.8], [-1.32, 1.31, 25.16], [-4.39, 4.5, 25.14], [-7.18, 1.36, 25.15], [-10.36, 4.4, 25.22], [-2.72, 5.65, 26.86], [-11.52, 2.76, 26.98], [-8.81, 5.81, 27.02], [-6.04, 3.08, 26.82], [-2.21, 3.4, 28.31], [-4.66, 1.04, 28.36], [-9.14, 2.89, 28.5], [-0.06, 0.35, 28.39], [-6.74, 5.01, 28.5], [-9.76, 4.97, 40.64], [-1.05, 4.97, 40.64], [-11.21, 3.52, 38.7], [-11.21, 0.61, 38.68], [-9.76, 4.97, 36.66], [-1.05, 4.97, 36.66], [-11.21, 3.53, 34.65], [-11.22, 0.63, 34.67], [-9.78, 5.01, 32.6], [-1.06, 4.98, 32.63], [-11.2, 3.55, 30.42], [-11.25, 0.64, 30.75], [-3.95, 4.97, 40.64], [-6.86, 4.97, 40.64], [-5.4, 3.52, 38.7], [-5.41, 0.61, 38.68], [-3.95, 4.97, 36.66], [-6.86, 4.97, 36.66], [-5.41, 3.5, 34.63], [-5.41, 0.59, 34.64], [-3.94, 4.94, 32.58], [-6.85, 4.97, 32.57], [-5.3, 3.34, 30.44], [-5.49, 0.46, 30.66], [-1.05, 2.07, 40.64], [-3.95, 2.07, 40.64], [-2.5, 0.62, 38.7], [-2.5, 3.52, 38.68], [-1.05, 2.07, 36.66], [-3.95, 2.06, 36.66], [-2.51, 0.6, 34.65], [-2.5, 3.51, 34.66], [-1.06, 2.08, 32.62], [-3.94, 2.01, 32.57], [-2.5, 0.63, 30.4], [-2.47, 3.54, 30.72], [-6.85, 2.07, 40.64], [-9.76, 2.07, 40.64], [-8.31, 0.62, 38.7], [-8.31, 3.52, 38.68], [-6.86, 2.07, 36.66], [-9.76, 2.06, 36.66], [-8.31, 0.63, 34.64], [-8.3, 3.53, 34.63], [-6.86, 2.05, 32.56], [-9.77, 2.12, 32.59], [-8.44, 0.77, 30.4], [-8.23, 3.67, 30.69]], "relaxed_positions_A": [[-0.0, 0.0, 7.36], [-1.73, 1.73, 7.56], [-4.37, 4.37, 7.49], [-7.25, 1.46, 7.5], [-9.89, 4.08, 7.56], [-11.62, 2.91, 9.1], [-3.01, 5.8, 9.05], [-5.81, 2.91, 9.0], [-8.6, 0.02, 9.06], [-1.34, 4.53, 10.73], [-4.52, 1.35, 10.75], [-7.1, 4.46, 10.76], [-10.28, 1.29, 10.73], [-2.9, 2.9, 12.07], [-8.71, 2.9, 12.07], [-1.31, 1.31, 13.37], [-4.5, 4.5, 13.37], [-7.11, 1.31, 13.37], [-10.31, 4.5, 13.37], [-2.9, 0.0, 15.05], [0.0, 2.9, 15.05], [-8.71, 0.0, 15.05], [-5.81, 2.9, 15.05], [-1.6, 4.21, 16.57], [-4.21, 1.6, 16.57], [-7.41, 4.21, 16.57], [-10.02, 1.6, 16.57], [0.0, 0.0, 17.93], [-5.81, 0.0, 17.93], [-1.6, 1.6, 19.3], [-4.21, 4.21, 19.3], [-7.41, 1.6, 19.3], [-10.02, 4.21, 19.3], [0.0, 2.9, 20.81], [-2.9, 0.0, 20.81], [-5.81, 2.9, 20.81], [-8.71, 0.0, 20.81], [-1.31, 4.5, 22.49], [-4.5, 1.31, 22.49], [-7.11, 4.5, 22.49], [-10.31, 1.31, 22.49], [-2.9, 2.9, 23.8], [-8.71, 2.9, 23.8], [-1.33, 1.29, 25.15], [-4.41, 4.5, 25.13], [-7.18, 1.36, 25.17], [-10.38, 4.4, 25.21], [-2.73, 5.62, 26.85], [-11.52, 2.72, 26.98], [-8.79, 5.73, 27.0], [-6.07, 3.11, 26.84], [-2.21, 3.37, 28.3], [-4.65, 1.04, 28.36], [-9.15, 2.87, 28.54], [-0.05, 0.31, 28.38], [-6.72, 5.03, 28.56], [-9.74, 5.0, 40.62], [-1.03, 5.0, 40.62], [-11.2, 3.55, 38.68], [-11.2, 0.64, 38.66], [-9.74, 5.0, 36.64], [-1.03, 5.0, 36.64], [-11.2, 3.56, 34.63], [-11.2, 0.66, 34.64], [-9.77, 5.03, 32.6], [-1.04, 5.01, 32.62], [-11.2, 3.59, 30.44], [-11.23, 0.68, 30.73], [-3.93, 5.0, 40.62], [-6.84, 5.0, 40.62], [-5.39, 3.55, 38.68], [-5.39, 0.64, 38.66], [-3.94, 5.0, 36.64], [-6.84, 5.0, 36.64], [-5.39, 3.53, 34.61], [-5.39, 0.62, 34.63], [-3.91, 4.97, 32.57], [-6.84, 4.99, 32.59], [-5.29, 3.37, 30.49], [-5.47, 0.5, 30.67], [-1.03, 2.1, 40.62], [-3.93, 2.09, 40.62], [-2.48, 0.64, 38.68], [-2.48, 3.55, 38.66], [-1.03, 2.09, 36.64], [-3.94, 2.09, 36.64], [-2.49, 0.63, 34.64], [-2.49, 3.53, 34.64], [-1.04, 2.11, 32.61], [-3.92, 2.03, 32.58], [-2.48, 0.64, 30.41], [-2.46, 3.56, 30.69], [-6.84, 2.1, 40.62], [-9.74, 2.09, 40.62], [-8.29, 0.64, 38.68], [-8.29, 3.55, 38.66], [-6.84, 2.09, 36.64], [-9.75, 2.09, 36.64], [-8.29, 0.65, 34.62], [-8.29, 3.55, 34.63], [-6.84, 2.08, 32.58], [-9.77, 2.15, 32.58], [-8.41, 0.77, 30.47], [-8.21, 3.67, 30.69]], "largest_force_eV_per_A": 0.023}, "notes_on_the_results": {"warnings": ["AgIn₅Se₈'s bare levels, and so the dipole, are those of its partly filled plane, and may be far from a real surface's. So may the line-up, where the crystals hardly bond.", "The joined cell has rearranged, moving an atom of Se in AgIn₅Se₈ by 2.2 Å, and another search could end elsewhere."]}, "run_times": ["structure search with the learned potential PET-MAD and D3 (104 atoms): 218 s on 16 vCPUs (AMD EPYC).", "r²SCAN+rVV10 potentials and edges of a bulk crystal in our DFT code (14 atoms): 7 s on 16 vCPUs (AMD EPYC).", "HSE06 band edges of a bulk crystal in our DFT code (14 atoms): 17 s on 16 vCPUs (AMD EPYC).", "r²SCAN+rVV10 relaxation of a slab in our DFT code, 5 runs (48 to 104 atoms): 33 to 549 s each on 16 vCPUs (AMD EPYC, Intel Xeon).", "r²SCAN+rVV10 single point of a slab in our DFT code, 5 runs (48 to 104 atoms): 49 to 830 s each on 16 vCPUs (Intel Xeon)."]}